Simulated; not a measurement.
{"property": "nucleation of a metal on a surface: a small cluster, flat against heaped", "metal": "Al", "atoms": 6, "substrate": "Si(111), with one CH₃ on each top Si atom", "series": ["Al clusters on Si(111), with one CH₃ on each top Si atom, by the number of atoms", "Clusters of 6 atoms on Si(111), with one CH₃ on each top Si atom, by the metal", "Clusters of 6 Al atoms, by the substrate"], "slab": "The slab was cut from the bulk crystal, with 3 bilayers and an H-capped back. The lowest bilayer and its H are held. Its cell has 99 atoms. A cluster on top may be only metastable, and bindings can't be compared between metals here.", "method": "Plane-wave PAW DFT, with a dipole correction, a 2×2 k-mesh and 0.03 eV of Gaussian smearing, from which the energies are extrapolated to none. r²SCAN+rVV10 (cutoff 510 eV) chose the structures. PBEsol (510 eV) and rev-vdW-DF2 (510 eV) relaxed those again wherever they give a value, with no wider search. All are on r²SCAN+rVV10's lattice. HSE06+D3(BJ) (510 eV) gives single points on r²SCAN+rVV10's structures. In the DFT code each final energy had a search for lower electronic states with collinear spins, which doesn't try every magnetic order. There is no spin–orbit, zero-point or thermal term, and no vibrations were calculated. The free atom is in each method's lowest state, which needn't be the real atom's.", "search": "The learned potentials PET-MAD-S v1.6.0 and PET-OMat-S v1.0.0 (with D3) and a third one relaxed 490 random, grown and altered starts, and any that split or came within 4.3 Å of its periodic image was dropped. r²SCAN+rVV10 at 450 eV on a 1×1 k-mesh shifted off Γ began to relax 22 of their low structures, and went on with 8, of which 4 had the full settings. A potential also chose some of the relaxations' steps, but every structure here ends on DFT's own forces (at most 0.06 eV/Å, or 0.08 in the other relaxed methods).", "definitions": "A cluster is heaped if an atom sits on top of others, or stands over 1.2 Å above one and clearly further from the slab, so an upright one counts. Any other is called flat, and can be tilted, puckered or even three-dimensional. Either may be a saddle. One under which a bond of the slab has parted counts apart, as reacted. Reactions, alloying and defects weren't searched for. But for their difference, the energies are of the lower of flat and heaped, and a positive binding is a gain.", "known_errors": "This method missed our own marks against measurements. In r²SCAN+rVV10, dimers' binding on metals had a median error of 47% (0.09 eV; always guessing the measured median gives 34%), too strong in 6 of 14, with the right sign in 10 of 11 changes over 0.1 eV. Lone atoms' binding, nearly all on metals, had a median error of 26% (0.53 eV; always guessing the measured median gives 15%), too strong in 21 of 26, with the right sign in 48 of 62 changes over 0.1 eV. Whether the flat cluster of six is the lower gave the observed wetting in 50 of 59 pairs, and wrongly said 'wets' in 9 and 'does not wet' in 0, while guessing that metals alone are wetted gets 50. No nitride, silica or passivated face was among these. A search of twice the effort from another seed, on 25 random pairs of this sort, ended over 0.1 eV lower for 8 of 129 structures and as much higher for 1 (by at most 1.2 eV, or 11% of that one's binding against free atoms). It found 6 forms that the first hadn't, and missed 3. With a denser mesh (and a metal one layer thicker) or a wider sheet, the binding per atom of 12 clusters of four against free atoms moved by at most 0.09 eV (2%). Heaped less flat moved by at most 0.11 eV (10% of its mean size), but for one case whose new search missed the lowest heap, by 2.0 eV.", "doubts": ["Some of these results are doubtful; see the notes after them."], "energies_eV": {"heaped less flat, for the whole cluster (positive if flat is lower)": {"r²SCAN+rVV10": -0.88, "PBEsol": -1.07, "rev-vdW-DF2": -0.71, "HSE06+D3(BJ)": -0.75}, "binding per atom, against lone adatoms": {"r²SCAN+rVV10": 1.93, "PBEsol": 2.0, "rev-vdW-DF2": 1.75, "HSE06+D3(BJ)": 1.73}, "binding of the last atom, against a lone adatom": {"r²SCAN+rVV10": 2.98, "PBEsol": 3.24, "rev-vdW-DF2": 2.72}, "energy per atom over the bulk metal": {"r²SCAN+rVV10": 1.58, "PBEsol": 1.55, "rev-vdW-DF2": 1.36}, "binding per atom, against free atoms": {"r²SCAN+rVV10": 2.16, "PBEsol": 2.26, "rev-vdW-DF2": 1.99, "HSE06+D3(BJ)": 2.08}, "binding against two clusters, of 4 and 2 atoms": {"r²SCAN+rVV10": 4.04, "PBEsol": 4.24, "rev-vdW-DF2": 3.7, "HSE06+D3(BJ)": 3.66}, "binding against two clusters, of 3 and 3 atoms": {"r²SCAN+rVV10": 4.02, "PBEsol": 4.32, "rev-vdW-DF2": 3.75}}, "agreement_on_the_sign": {"heaped less flat, for the whole cluster (positive if flat is lower)": "all 4 methods agree", "binding per atom, against lone adatoms": "all 4 methods agree"}, "structures_in_r²SCAN+rVV10": {"surface_cell_ang": [[11.53, 0.0], [-5.77, 9.99]], "flat": {"shape": "planar", "raised_atoms": 0, "distances_between_neighbours_ang": [2.49, 2.49, 2.56, 2.56, 2.63, 2.63, 2.72, 2.82, 2.83], "each_atom's_nearest_in_the_slab_ang": ["H 3.33", "H 3.43", "H 3.30", "H 3.10", "H 3.11, H 3.38, H 3.41, C 3.52", "H 3.12, H 3.28, H 3.35, C 3.47"], "heights_over_the_clean_slab's_highest_atom_but_H_ang": [3.66, 3.67, 3.46, 3.44, 3.46, 3.44], "largest_move_of_a_slab_atom_but_H_ang": 0.04, "atoms'_Hirshfeld_moments_muB": [0.1, -0.1, 0.3, -0.3, 0.3, -0.3], "moment_of_the_cell_muB": 0.0, "highest_filled_and_lowest_empty_level_on_the_mesh_from_the_vacuum_eV": [-4.31, -3.97], "binding_within_the_cluster_lifted_off_and_frozen_eV": 11.41, "binding_of_that_frozen_cluster_to_the_slab_eV": 0.68, "distance_to_its_periodic_image_ang": 4.9, "atoms_from_its_middle_ang": ["Al -1.32 -0.30 0.14", "Al 1.33 0.30 0.14", "Al 0.82 -2.13 -0.06", "Al -0.82 2.13 -0.08", "Al -1.62 -2.91 -0.06", "Al 1.62 2.91 -0.08"], "nearest_slab_atoms_ang": ["H -1.20 2.26 -3.16", "H -1.41 -2.60 -3.15", "H 1.00 2.99 -3.14", "H 2.63 2.28 -3.14", "H 0.71 -1.04 -3.17", "H -0.91 -0.34 -3.16", "H 2.43 4.04 -3.13", "H -2.83 -3.65 -3.13", "H -1.21 -4.35 -3.13", "H 0.51 0.70 -3.16", "H 1.01 -3.65 -3.13", "C 2.02 3.10 -3.52", "H 2.43 -2.60 -3.13", "C -1.82 -3.54 -3.52"]}, "heaped": {"shape": "three-dimensional", "raised_atoms": 3, "distances_between_neighbours_ang": [2.56, 2.56, 2.56, 2.56, 2.59, 2.59, 2.83, 2.85, 2.87, 2.88, 2.9, 2.9], "each_atom's_nearest_in_the_slab_ang": ["H 3.16, H 3.26, H 3.28", "H 3.15, H 3.28, H 3.28", "H 4.94", "H 3.16, H 3.27, H 3.28", "H 4.94", "H 4.94"], "heights_over_the_clean_slab's_highest_atom_but_H_ang": [3.29, 3.29, 5.25, 3.29, 5.26, 5.26], "largest_move_of_a_slab_atom_but_H_ang": 0.03, "bader_charge_e": 0.05, "atoms'_Hirshfeld_moments_muB": [0.2, 0.0, -0.1, -0.1, 0.2, 0.0], "moment_of_the_cell_muB": 0.0, "highest_filled_and_lowest_empty_level_on_the_mesh_from_the_vacuum_eV": [-4.24, -3.94], "binding_within_the_cluster_lifted_off_and_frozen_eV": 12.5, "binding_of_that_frozen_cluster_to_the_slab_eV": 0.47, "distance_to_its_periodic_image_ang": 8.4, "atoms_from_its_middle_ang": ["Al -0.96 1.35 -0.98", "Al -0.68 -1.53 -0.98", "Al -1.64 -0.19 0.98", "Al 1.65 0.20 -0.98", "Al 0.95 -1.34 0.98", "Al 0.68 1.52 0.98"], "nearest_slab_atoms_ang": ["H -1.54 -2.37 -3.90", "H -1.29 2.51 -3.90", "H 2.81 -0.13 -3.90", "H 0.41 0.93 -3.92", "H 0.60 -0.83 -3.92", "H -1.02 -0.11 -3.92"]}}, "states_in_HSE06+D3(BJ)": {"flat": {"moment_of_the_cell_muB": 0.0, "highest_filled_and_lowest_empty_level_on_the_mesh_from_the_vacuum_eV": [-4.57, -3.94]}, "heaped": {"moment_of_the_cell_muB": 0.0, "highest_filled_and_lowest_empty_level_on_the_mesh_from_the_vacuum_eV": [-4.49, -3.79]}, "clean slab": {"band_edges_from_the_vacuum_on_a_3x3_mesh_through_Gamma_eV": [-4.23, -2.56]}, "D3's_part_of_heaped_less_flat_which_can_jump_with_coordination_eV": 0.28}, "lone_adatom": {"binding_against_the_free_atom_eV": {"r²SCAN+rVV10": 0.23, "PBEsol": 0.26, "rev-vdW-DF2": 0.24, "HSE06+D3(BJ)": 0.35}, "in_r²SCAN+rVV10": {"each_atom's_nearest_in_the_slab_ang": ["H 2.68, H 3.00, H 3.06"], "heights_over_the_clean_slab's_highest_atom_but_H_ang": [2.86], "largest_move_of_a_slab_atom_but_H_ang": 0.03, "bader_charge_e": 0.05, "atoms'_Hirshfeld_moments_muB": [0.8], "moment_of_the_cell_muB": 1.0, "highest_filled_and_lowest_empty_level_on_the_mesh_from_the_vacuum_eV": [-3.26, -2.9]}}, "free_atom's_unpaired_electrons": {"r²SCAN+rVV10": 1.0, "PBEsol": 1.0, "rev-vdW-DF2": 1.0, "HSE06+D3(BJ)": 1.0}, "bulk_metal_cohesive_energy_eV": {"r²SCAN+rVV10": 3.74, "PBEsol": 3.81, "rev-vdW-DF2": 3.35}, "clean_slab_in_r²SCAN+rVV10": {"band_edges_from_the_vacuum_on_a_3x3_mesh_through_Gamma_eV": [-3.96, -2.72]}, "other_runs": "Those of the lone adatom, the clean slab and the other references are in this pair's record of two atoms, and each smaller cluster's in its own.", "notes_on_the_results": {"doubts": ["The lone adatom is only metastable. A separate search found one that stretches or opens a bond of the surface, and is more strongly bound by 0.65 eV in r²SCAN+rVV10 (74% of its binding), 0.54 eV in PBEsol (68% of its binding) and 0.40 eV in rev-vdW-DF2 (63% of its binding)."]}, "run_times": ["relaxations with a learned potential, and not DFT, 5 runs (105 atoms): 1 to 11 s each on one shared H100.", "search for a cluster's structures on the learned potential PET-MAD-S v1.6.0 (105 atoms): 710 s on 8 vCPUs (AMD EPYC).", "search for a cluster's structures on the learned potential PET-OMat-S v1.0.0 (105 atoms): 850 s on 8 vCPUs (AMD EPYC).", "r²SCAN+rVV10 points of a first look at a cluster, in the DFT code, 8 runs (105 atoms): 84 to 878 s each on 8 vCPUs (AMD EPYC, Intel Xeon).", "r²SCAN+rVV10 points of a first look at a cluster (first steps chosen on PET-MAD-S v1.6.0, corrected to them), in the DFT code, 8 runs (105 atoms): 87 to 430 s each on 8 vCPUs (AMD EPYC, AMD EPYC 9755, Intel Xeon).", "r²SCAN+rVV10 points of a first look at a cluster (first steps chosen on PET-OMat-S v1.0.0, corrected to them), in the DFT code, 6 runs (105 atoms): 116 to 348 s each on 8 vCPUs (AMD EPYC, Intel Xeon).", "r²SCAN+rVV10 points that relax a cluster (first steps chosen on PET-OMat-S v1.0.0, corrected to them), in the DFT code, 4 runs (105 atoms): 50 to 512 s each on 8 vCPUs (Intel Xeon).", "r²SCAN+rVV10 points that relax a cluster, in the DFT code, 3 runs (105 atoms): 30 to 102 s each on 8 vCPUs (Intel Xeon).", "r²SCAN+rVV10 points that relax a cluster (first steps chosen on PET-MAD-S v1.6.0, corrected to them), in the DFT code (105 atoms): 325 s on 8 vCPUs (Intel Xeon).", "r²SCAN+rVV10 points that relax a cluster, with the search for lower states, in the DFT code, 2 runs (105 atoms): 504 to 1,578 s each on 16 vCPUs (Intel Xeon, Intel Xeon 6975P-C).", "r²SCAN+rVV10 points that relax a cluster, with the search for lower states (first steps chosen on PET-OMat-S v1.0.0, corrected to them), in the DFT code (105 atoms): 944 s on 16 vCPUs (AMD EPYC 9R45).", "r²SCAN+rVV10 points that relax a cluster, with the search for lower states (first steps chosen on PET-MAD-S v1.6.0, corrected to them), in the DFT code (105 atoms): 669 s on 16 vCPUs (Intel Xeon 6975P-C).", "PBEsol points that relax a cluster, with the search for lower states, in the DFT code, 2 runs (105 atoms): 157 to 462 s each on 16 vCPUs (Intel Xeon).", "rev-vdW-DF2 points that relax a cluster, with the search for lower states, in the DFT code, 2 runs (105 atoms): 233 to 345 s each on 16 vCPUs (Intel Xeon).", "HSE06+D3(BJ) single point of a cluster on its slab, with the search for lower states, in the DFT code, 2 runs (105 atoms): 2,138 to 2,583 s each on 32 vCPUs (AMD EPYC 9755, Intel Xeon).", "r²SCAN+rVV10 single points of a cluster lifted off its slab, with the search for lower states, in the DFT code, 2 runs (6 atoms): 113 to 285 s each on 8 vCPUs (AMD EPYC 9755)."]}